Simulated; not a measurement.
{"material": "amorphous Si₇₂Ta₁₄Y₁₄ oxynitride with 22% N", "family": "silicate, aluminate and oxynitride glasses", "design": {"Al": 0, "Mg": 0, "Sr": 0, "La": 0, "Y": 14, "Sc": 0, "Ta": 14, "Ti": 0, "nitrogen": 22}, "nominal_atomic_percent": {"Si": 25.7, "Ta": 5.0, "Y": 5.0, "O": 50.16, "N": 14.15}, "method": "One small cell of this glass, which a learned potential quenched from the melt. r²SCAN in the DFT code relaxed the atoms without spin, in a cell whose volume the potential had set, and HSE06 was run on the result. A gap lies between a cell's highest filled and lowest empty levels at Γ, so tail and defect states count. The formation energy is from the elements' crystals and O₂ and N₂ molecules, with no correction. The quench is many orders of magnitude faster than any real melt's, and the glass has no hydrogen or pores, so a deposited film may be denser or lighter. This composition may crystallise, unmix or lose nitrogen when it is really melted.", "check_against_measurements": "None of these values has been checked against measurements.", "atoms_in_the_cell": {"N": 11, "O": 40, "Si": 21, "Ta": 4, "Y": 3}, "shows_crystalline_order": false, "formation_energy_ev_per_atom": -2.545, "r2scan_gap_ev": 2.752, "hse06_gap_ev": 3.699, "relaxation": {"converged": true, "steps": 8, "energy_change_ev": -0.217, "largest_force_left_ev_per_angstrom": 0.053}, "structure_from_the_learned_potential": {"cubic_cell_side_angstrom": 10.292, "positions_angstrom": {"N": [[4.4, 2.202, 9.707], [6.57, 4.558, 0.806], [7.136, 2.273, 8.402], [3.47, 9.974, 6.144], [9.909, 3.93, 4.032], [6.587, 7.624, 3.45], [5.811, 0.311, 2.365], [9.218, 6.791, 3.466], [7.123, 4.904, 3.767], [9.293, 7.365, 7.98], [4.909, 2.855, 3.051]], "O": [[5.446, 4.402, 8.421], [1.376, 9.046, 8.188], [7.967, 4.98, 8.075], [3.702, 10.049, 0.797], [0.969, 9.954, 5.949], [0.896, 5.812, 9.335], [1.9, 3.332, 9.14], [8.358, 9.467, 9.552], [8.782, 9.185, 2.121], [3.611, 4.806, 0.046], [6.533, 7.054, 7.847], [4.031, 8.604, 3.018], [4.759, 2.09, 7.073], [3.133, 6.923, 8.555], [5.05, 6.916, 10.218], [8.078, 3.29, 6.026], [4.383, 7.388, 5.23], [5.904, 10.205, 9.663], [10.263, 7.821, 0.219], [2.653, 2.808, 1.434], [8.764, 0.175, 7.024], [1.412, 5.515, 4.128], [1.322, 3.815, 6.414], [1.572, 1.421, 7.588], [2.347, 3.039, 4.113], [5.999, 9.999, 7.077], [9.644, 1.524, 4.964], [7.761, 7.039, 10.224], [3.166, 0.798, 3.111], [7.549, 2.219, 3.567], [3.506, 10.117, 8.545], [1.603, 7.068, 6.245], [7.943, 6.506, 5.726], [4.49, 5.995, 2.908], [0.332, 5.452, 1.652], [2.394, 6.982, 0.826], [5.639, 1.026, 4.919], [9.779, 3.014, 8.105], [0.9, 8.59, 3.146], [9.098, 9.188, 4.724]], "Si": [[4.965, 7.363, 3.705], [3.496, 6.405, 10.079], [7.657, 6.466, 4.101], [8.951, 7.937, 9.556], [10.268, 5.484, 3.261], [3.242, 2.429, 2.919], [3.109, 3.26, 10.221], [8.704, 2.821, 4.569], [0.859, 6.481, 0.537], [6.044, 1.575, 3.451], [9.608, 8.492, 3.296], [1.094, 2.929, 7.79], [9.704, 0.063, 5.657], [8.275, 3.372, 7.623], [1.218, 3.991, 4.778], [7.985, 6.515, 7.289], [4.336, 0.455, 9.768], [4.213, 10.103, 2.336], [4.846, 0.668, 6.253], [2.175, 10.245, 7.299], [5.418, 2.781, 8.41]], "Ta": [[1.071, 7.225, 7.948], [7.371, 0.307, 8.299], [6.418, 5.641, 9.62], [5.78, 4.594, 2.579]], "Y": [[6.906, 8.866, 1.432], [2.305, 8.499, 4.681], [4.61, 8.1, 7.297]]}}, "structure_relaxed_by_dft": {"cubic_cell_side_angstrom": 10.292, "positions_angstrom": {"N": [[4.394, 2.211, 9.718], [6.502, 4.591, 0.826], [7.14, 2.26, 8.373], [3.489, 9.965, 6.122], [9.914, 3.937, 4.02], [6.576, 7.639, 3.46], [5.799, 0.305, 2.393], [9.206, 6.787, 3.468], [7.116, 4.892, 3.732], [9.28, 7.371, 7.986], [4.915, 2.849, 3.067]], "O": [[5.474, 4.391, 8.414], [1.421, 9.075, 8.197], [7.988, 4.978, 8.062], [3.721, 10.042, 0.798], [0.979, 9.927, 5.951], [0.913, 5.802, 9.322], [1.901, 3.325, 9.118], [8.35, 9.46, 9.567], [8.809, 9.21, 2.133], [3.592, 4.804, 0.028], [6.551, 7.096, 7.854], [4.009, 8.605, 3.032], [4.744, 2.084, 7.093], [3.119, 6.914, 8.51], [5.023, 6.915, 10.178], [8.089, 3.293, 6.008], [4.354, 7.385, 5.253], [5.919, 10.267, 9.649], [10.272, 7.813, 0.179], [2.656, 2.821, 1.429], [8.78, 0.184, 7.023], [1.42, 5.518, 4.113], [1.306, 3.825, 6.397], [1.599, 1.433, 7.539], [2.34, 3.039, 4.104], [6.02, 10.002, 7.067], [9.687, 1.537, 4.989], [7.757, 7.031, 10.288], [3.15, 0.802, 3.111], [7.578, 2.173, 3.576], [3.547, 10.132, 8.532], [1.498, 7.023, 6.277], [7.899, 6.457, 5.72], [4.47, 6.009, 2.954], [0.347, 5.473, 1.658], [2.397, 6.987, 0.789], [5.654, 1.033, 4.939], [9.78, 2.994, 8.077], [0.908, 8.536, 3.148], [9.126, 9.203, 4.722]], "Si": [[4.953, 7.386, 3.734], [3.476, 6.395, 10.031], [7.644, 6.463, 4.088], [8.921, 7.921, 9.572], [10.267, 5.488, 3.261], [3.242, 2.428, 2.914], [3.098, 3.262, 10.213], [8.724, 2.81, 4.56], [0.867, 6.47, 0.517], [6.058, 1.571, 3.467], [9.614, 8.481, 3.306], [1.092, 2.928, 7.77], [9.727, 0.067, 5.658], [8.278, 3.371, 7.603], [1.219, 4.0, 4.761], [7.97, 6.528, 7.283], [4.343, 0.469, 9.78], [4.198, 10.106, 2.35], [4.851, 0.678, 6.259], [2.206, 10.255, 7.278], [5.416, 2.777, 8.417]], "Ta": [[1.05, 7.268, 7.976], [7.382, 0.285, 8.294], [6.422, 5.629, 9.654], [5.718, 4.602, 2.616]], "Y": [[6.933, 8.887, 1.491], [2.274, 8.455, 4.701], [4.641, 8.086, 7.314]]}}, "run_times": ["a learned potential's quench at 7 K/ps in LAMMPS, 4 melts to a run, 4 runs (398 atoms): 3,208 to 3,601 s each on 4 vCPUs (Intel Xeon).", "a learned potential's quench of 6 small cells in LAMMPS (81 atoms): 176 s on 4 vCPUs (Intel Xeon).", "r²SCAN relaxation, 6 runs (79 to 81 atoms): 52 to 84 s each on 16 vCPUs (AMD EPYC).", "r²SCAN single point, 6 runs (79 to 81 atoms): 6 to 10 s each on 16 vCPUs (AMD EPYC, Intel Xeon).", "HSE06 single point, 6 runs (79 to 81 atoms): 20 to 25 s each on 16 vCPUs (AMD EPYC)."]}